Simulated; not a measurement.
{"material": "amorphous Ge₃₉Te₆₁", "family": "chalcogenide glasses", "design": {"Ge": 39, "As": 0, "Sb": 0, "Si": 0, "Ga": 0, "chalcogens": {"Te": 100}}, "nominal_atomic_percent": {"Ge": 39, "Te": 61.0}, "method": "One small cell of this glass, which a learned potential quenched from the melt. r²SCAN-D3 in the DFT code relaxed the atoms without spin, in a cell whose volume the potential had set, and HSE06 was run on the result. A gap lies between a cell's highest filled and lowest empty levels at Γ. The gap without tail states leaves about four orbitals per hundred atoms out of each band. The formation energy is from the elements' crystals, with no correction. The quench is many orders of magnitude faster than any real melt's, and the glass has no hydrogen or pores, so a deposited film may be denser or lighter. This composition may crystallise or unmix when it is really melted. In tests r²SCAN-D3 lowered the potential's resting cells by 20 to 75 meV/atom, so the potential's structures are approximate.", "check_against_measurements": "None of these values has been checked against measurements.", "atoms_in_the_cell": {"Ge": 31, "Te": 48}, "shows_crystalline_order": false, "formation_energy_ev_per_atom": 0.04, "r2scan_gap_ev": 0.336, "r2scan_gap_without_tail_states_ev": 0.883, "hse06_gap_ev": 0.479, "hse06_gap_without_tail_states_ev": 1.179, "relaxation": {"converged": true, "steps": 19, "energy_change_ev": -2.041, "largest_force_left_ev_per_angstrom": 0.047}, "structure_from_the_learned_potential": {"cubic_cell_side_angstrom": 13.692, "positions_angstrom": {"Ge": [[2.066, 9.942, 4.596], [2.982, 3.929, 1.384], [11.702, 9.935, 0.056], [3.182, 2.915, 10.928], [10.24, 0.204, 5.07], [11.91, 1.021, 12.972], [11.682, 3.644, 7.489], [6.48, 11.593, 2.784], [9.771, 0.442, 7.599], [10.781, 7.227, 7.9], [4.548, 12.136, 7.06], [7.821, 9.225, 8.241], [1.127, 7.742, 8.359], [1.573, 12.809, 9.287], [10.034, 6.902, 1.659], [7.874, 9.69, 13.631], [0.951, 12.225, 1.039], [7.798, 5.847, 5.901], [5.665, 1.579, 3.305], [5.102, 6.175, 9.801], [0.617, 6.148, 3.991], [10.29, 6.823, 11.588], [12.315, 7.881, 4.215], [8.346, 3.428, 2.849], [9.722, 12.519, 10.532], [10.328, 9.959, 5.079], [11.941, 1.331, 1.732], [12.799, 2.209, 9.36], [2.759, 6.37, 6.757], [3.814, 10.026, 9.924], [4.159, 9.551, 0.226]], "Te": [[5.776, 9.108, 2.301], [8.093, 11.702, 4.928], [12.355, 1.925, 5.559], [5.596, 2.14, 10.271], [1.709, 1.907, 8.887], [4.41, 9.393, 7.476], [11.896, 13.314, 9.084], [2.769, 1.933, 13.343], [9.391, 0.743, 12.274], [12.802, 3.317, 11.877], [6.863, 2.232, 1.043], [12.742, 6.34, 9.36], [7.646, 2.107, 5.047], [0.006, 9.103, 6.262], [4.305, 12.624, 9.868], [1.918, 12.515, 6.618], [12.221, 7.266, 13.568], [10.09, 4.109, 11.847], [7.852, 12.725, 8.709], [3.379, 12.035, 0.026], [10.77, 5.987, 5.576], [9.222, 2.913, 8.269], [2.597, 5.447, 10.562], [8.167, 6.778, 13.349], [6.628, 4.439, 11.312], [7.389, 5.835, 3.176], [5.459, 8.899, 11.637], [0.592, 0.557, 2.671], [9.776, 9.633, 2.008], [3.065, 7.3, 4.224], [3.836, 3.362, 3.806], [8.486, 6.645, 9.04], [5.001, 5.043, 7.293], [0.497, 4.654, 1.803], [0.943, 4.539, 6.066], [0.358, 10.017, 2.368], [10.909, 3.707, 2.353], [2.298, 7.74, 0.482], [9.816, 10.058, 11.611], [7.164, 12.354, 0.388], [4.43, 12.942, 3.661], [12.132, 11.972, 5.091], [4.373, 5.896, 0.39], [13.279, 12.535, 12.462], [7.521, 8.529, 5.618], [10.562, 9.848, 7.917], [10.106, 13.354, 2.388], [1.279, 9.611, 10.32]]}}, "structure_relaxed_by_dft": {"cubic_cell_side_angstrom": 13.692, "positions_angstrom": {"Ge": [[2.463, 10.168, 5.438], [2.948, 4.053, 1.45], [11.731, 9.806, 0.224], [3.135, 3.037, 10.851], [10.903, 0.076, 5.223], [11.73, 1.081, 13.026], [11.76, 3.79, 7.312], [6.521, 11.523, 2.668], [9.766, 0.341, 7.448], [10.838, 7.174, 7.918], [4.654, 12.484, 7.119], [7.729, 9.009, 8.237], [1.232, 7.556, 8.349], [1.526, 12.801, 9.228], [9.817, 6.705, 1.764], [8.033, 9.729, 13.632], [0.843, 12.384, 0.831], [7.705, 5.703, 5.925], [5.475, 1.47, 3.357], [5.434, 6.188, 9.663], [0.872, 6.303, 4.236], [10.226, 6.967, 11.758], [12.654, 7.973, 4.366], [8.261, 3.201, 2.972], [9.744, 12.496, 10.617], [9.964, 9.835, 4.996], [11.667, 1.268, 1.797], [12.656, 2.24, 9.318], [3.061, 6.29, 6.884], [3.764, 10.112, 9.926], [4.054, 9.666, 0.145]], "Te": [[5.846, 9.069, 2.065], [7.939, 11.727, 4.897], [12.695, 1.901, 5.628], [5.456, 2.156, 10.014], [1.651, 1.89, 8.97], [4.408, 9.638, 7.38], [11.846, 13.178, 8.945], [2.592, 2.151, 13.29], [9.39, 1.153, 11.873], [12.784, 3.309, 11.96], [6.625, 2.203, 1.135], [12.788, 6.448, 9.54], [7.288, 1.974, 5.179], [0.11, 9.233, 6.55], [4.21, 12.679, 9.973], [2.024, 12.825, 6.518], [12.137, 7.16, 0.034], [10.111, 4.192, 11.524], [7.94, 12.55, 8.635], [3.292, 12.2, 13.553], [10.971, 6.1, 5.492], [9.294, 2.837, 7.911], [2.842, 5.632, 10.481], [8.038, 6.744, 13.38], [6.561, 4.262, 11.361], [7.215, 5.553, 3.246], [5.484, 9.058, 11.66], [0.497, 0.773, 2.413], [9.764, 9.501, 2.078], [3.299, 7.305, 4.431], [3.452, 3.023, 3.785], [8.58, 6.483, 9.03], [5.244, 4.823, 7.228], [0.541, 4.921, 1.985], [1.113, 4.629, 6.243], [0.314, 10.05, 1.842], [10.849, 3.715, 2.345], [2.25, 7.812, 0.665], [9.867, 9.844, 11.355], [7.466, 12.427, 0.41], [4.389, 12.757, 3.552], [12.23, 11.6, 4.856], [4.453, 5.965, 0.524], [13.129, 12.704, 12.304], [7.275, 8.311, 5.612], [10.341, 9.782, 7.794], [9.765, 13.509, 2.84], [1.336, 9.375, 10.342]]}}, "run_times": ["a learned potential's quench at 0.5 K/ps in LAMMPS, 4 melts to a run, 4 runs (400 atoms): 4,100 to 7,292 s each on 4 vCPUs (AMD EPYC, Intel Xeon).", "a learned potential's quench of 6 small cells in LAMMPS (80 atoms): 194 s on 4 vCPUs (AMD EPYC).", "r²SCAN-D3 relaxation, 6 runs (79 to 80 atoms): 192 to 386 s each on 16 vCPUs (AMD EPYC).", "r²SCAN-D3 single point, 6 runs (79 to 80 atoms): 9 to 18 s each on 16 vCPUs (AMD EPYC, Intel Xeon).", "HSE06 single point, 6 runs (79 to 80 atoms): 26 to 116 s each on 16 vCPUs (AMD EPYC)."]}